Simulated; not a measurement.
{"series": "Reactions with SiH2Cl2 in the gas: exchange of ligands, by its Si–Cl, at a precursor's dmap", "what_changes": "the precursor, which may be a fragment of one or the product of its earlier exchanges, and may never have been made", "about": "These values are gathered from the members' own records, and the series may have further members that aren't given here. A pair of members is compared in the methods that have both. The methods disagree on it if two put it in opposite orders, each by more than any stated margin, and it's otherwise too close to tell if one is within that margin. Signs are counted likewise. A percentage is null where the mean size is within the margin. Agreement between methods doesn't show that they're right.", "quantities": [{"quantity": "the reaction's enthalpy at 298 K, in kJ/mol", "methods_and_checks": ["Single points in def2-TZVPD in PySCF, on ωB97X-D3(BJ) structures (or in a few cases ωB97X-V's) that the learned potential OrbMol-v2 proposed, with harmonic thermal terms. Each is one reaction of free molecules in the gas, which was listed by rule, and the pair may react faster in another way. Against measurements on small molecules, ωB97M-V missed three of our five marks. Its reaction enthalpies are off by 7 kJ/mol on average (8%) in 27 cases with no transition metal, which passed, and by 20 (24%) in 14 with one, which missed. Its 16 rates of abstraction are off threefold on average, which passed. Its 12 other rates are off twentyfold, and their changes between like cases by 106%, which missed. The worst are its only two of transition metals: Ti(NMe2)4 with NH3 is ten million times too slow, for no known reason, and Fe(CO)4 with H2, which changes spin, 20,000 times too fast. Its 20 activation energies are off by 7 kJ/mol (42%), which missed. In that order CCSD(T), which lacks that Ti case, is off by 6%, 16%, elevenfold, eightfold and 21%. Four more cases have no calculated rate. Nearly all the rates are of silanes and germanes, and none is of Mo, W, Ru, Rh or Ir, nor of an exchange between centres, a silylation, an addition to an oxo or a transfer of O."], "members": [{"member": "Cu(dmap)2 + SiH2Cl2 → Cu(dmap)Cl + SiH2ClOCH(CH2N(CH3)2)(CH3) (dmap is 1-dimethylamino-2-propoxide, C5H12NO)", "note": "Its own record has doubts.", "ωB97M-V": -36.2, "PW6B95-D3(BJ)": -40.4, "PBE0-D3(BJ)": -39.3, "r²SCAN-D4": -30.7}, {"member": "Ni(dmap)2 + SiH2Cl2 → Ni(dmap)Cl + SiH2ClOCH(CH2N(CH3)2)(CH3) (dmap is 1-dimethylamino-2-propoxide, C5H12NO) (Ni(dmap)Cl as a triplet)", "note": "Its own record has doubts.", "ωB97M-V": -28.8, "PW6B95-D3(BJ)": -32.7, "PBE0-D3(BJ)": -39.3, "r²SCAN-D4": -15.5}], "agreement": {"margin": 4.0, "all methods": {"on_each_member's_sign": {"agree": 2, "disagree": 0}, "on_each_pair's_order": {"agree": 0, "disagree": 0, "too_close_to_tell": 1}}, "PW6B95-D3(BJ) against ωB97M-V": {"on_each_member's_sign": {"agree": 2, "disagree": 0}, "on_each_pair's_order": {"agree": 1, "disagree": 0}, "mean_difference": -4.05, "mean_absolute_difference_as_percent_of_the_mean_size": 12.5, "mean_absolute_difference_in_changes_between_members_as_percent_of_their_mean_size": 4.1}, "PBE0-D3(BJ) against ωB97M-V": {"on_each_member's_sign": {"agree": 2, "disagree": 0}, "on_each_pair's_order": {"agree": 0, "disagree": 0, "too_close_to_tell": 1}, "mean_difference": -6.8, "mean_absolute_difference_as_percent_of_the_mean_size": 20.9, "mean_absolute_difference_in_changes_between_members_as_percent_of_their_mean_size": 100.0}, "r²SCAN-D4 against ωB97M-V": {"on_each_member's_sign": {"agree": 2, "disagree": 0}, "on_each_pair's_order": {"agree": 1, "disagree": 0}, "mean_difference": 9.4, "mean_absolute_difference_as_percent_of_the_mean_size": 28.9, "mean_absolute_difference_in_changes_between_members_as_percent_of_their_mean_size": 105.4}}}]}